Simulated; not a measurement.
{"property": "how strain changes a point defect's energies", "host": "crystalline InGaZnO4 with Ga and Zn ordered", "formula": "InGaZnO4", "defect": "N on a site of O paired with Si on a site of Ga", "symbol": "N_O–Si_Ga", "method": "Plane-wave PAW DFT, in a supercell of 168 sites with one k-point away from Γ, Gaussian smearing of 0.01 eV and no symmetry, at 0 K and without vibrations, dispersion or spin–orbit coupling. Each charge starts from its own lowest site, structure and spin, which a search of many sites, rebonded shapes and random moves had found in r²SCAN and HSE06, without strain and with an older build. HSE06 relaxed the atoms to 0.005 eV/Å without strain, and to 0.01 at each strain of the series. DD-r²SCAN and r²SCAN each moved the atoms again, without strain. Each method has its own lattice and elastic constants, and its cutoff's middle is 510 eV in HSE06, 570 eV in DD-r²SCAN and 570 eV in r²SCAN. DD-r²SCAN is a dielectric-dependent global hybrid on r²SCAN, whose 24.7% of exact exchange is the inverse of r²SCAN's optical permittivity. Each relaxed cell was searched for lower electronic states, with an open shell's net spin held. A strained one starts from the unstrained structure and magnetic order, so another form may come lower under strain. Dipoles come from the stress less the perfect supercell's, averaged over the defect's own symmetry. Charged formation energies have Kumagai and Oba's correction, with r²SCAN's static permittivity and its slope in the strain. Their dipoles take the band edge's own slope, in place of the program's estimated offset.", "known_error": "Against measurements, and as a share of their mean size, HSE06 missed the volumes of 12 dopants in Si, Ge, GaAs and diamond by 20% on average, the pressure shifts of 16 levels in Si, Ge, GaAs and InP by 19%, and the traceless dipoles of 6 defects in Si and diamond by 26%, with every clear sign right. Most of those levels' shifts are largely the band's own. No other host was checked, and so no oxide or nitride.", "definitions": "Strain and stress are positive in tension. The conventional cell's a lies along x and its b in the plane of x and y, and tensors are listed as xx, yy, zz, yz, xz and xy. The elastic dipole is minus the formation energy's slope in the strain, with the atoms' chemical potentials fixed. The relaxation volume is that energy's slope in the pressure, where 1 Å³ is 6.24 meV/GPa. It's the crystal's change of volume at a fixed number of sites. An atom's listed neighbours are only its nearest, and may leave out bonds that are over about a tenth longer. A charged defect's values depend on where its electrons go, and have the Fermi level tied to the valence band's top unless they name the conduction band. Where a strain splits either edge, dipoles and slopes take its mean, while the series takes the highest valence state and the lowest conduction one. Under biaxial strain the crystal is a film on the named plane with a free face, and under uniaxial stress a bar along the named direction with free sides, both by linear elasticity. The values hold only for the printed form and its copies under the host's symmetry. Any form on an unlike site or along an unlike bond wasn't strained, though it can lie close in energy and have slopes of the other sign.", "notes": ["By the search it can also take the charge +3, at which it wasn't strained.", "All the methods share a supercell and k-point that needn't have the host's symmetry. Where an unpaired electron has nearly equal orbitals to choose from, that can pick one or turn the dipole."], "host_crystal": {"space_group": "P2/m", "a_b_c_Å": {"HSE06": [5.751, 3.292, 8.862], "DD-r²SCAN": [5.718, 3.272, 8.774], "r²SCAN": [5.758, 3.296, 8.828]}, "β_in_HSE06_degrees": 103.1, "volume_per_atom_Å3": {"HSE06": 11.67, "DD-r²SCAN": 11.42, "r²SCAN": 11.65}, "bulk_modulus_GPa": {"HSE06": 171, "DD-r²SCAN": 189, "r²SCAN": 176}, "elastic_constants_in_HSE06_GPa": {"C11": 278, "C12": 146, "C13": 133, "C15": 8, "C22": 283, "C23": 132, "C25": -10, "C33": 206, "C35": 2, "C44": 73, "C46": -11, "C55": 71, "C66": 66}, "band_gap_eV": {"HSE06": 3.03, "DD-r²SCAN": 4.2, "r²SCAN": 1.79}, "gap_under_pressure_meV_per_GPa": {"HSE06": 23.1, "DD-r²SCAN": 23.0, "r²SCAN": 19.7}, "dipole_to_add_per_unit_charge_for_the_conduction_band_in_HSE06_eV": [6.1, 8.3, 1.0, 0.0, 0.0, 0.0]}, "states": [{"charge": 2, "net_spin_μB": 0, "structure_in_HSE06": {"point_group_within_0.1_Å": "1", "in_words": "One Si has 4 O at 1.64 to 1.83 Å and 1 N at 1.75 Å, and lies 0.31 Å from a site of Ga, which in the perfect crystal has 5 neighbours at a mean 1.95 Å. One N has 1 O at 1.54 Å, 1 Si at 1.75 Å, 1 Ga at 2.01 Å and 1 Zn at 2.08 Å, and lies 0.40 Å from a site of O, which in the perfect crystal has 4 neighbours at a mean 2.04 Å. The host's other largest moves are O by 0.94 Å.", "nearest_atoms_Å": ["N -0.42 0.74 -0.20", "Si 0.42 -0.74 0.20", "O 0.00 -0.06 -1.45", "O 2.05 -0.75 0.05", "O -0.39 -2.18 0.05", "O 0.41 -0.67 1.97", "Ga 0.39 2.58 -0.19", "Zn -2.49 0.95 -0.23"]}, "Bader_charges_and_volumes_in_HSE06": "Si +3.28 e and 2.8 Å³; N -1.18 e and 12.4 Å³; the perfect host's Ga +1.99 e and 8.0 Å³; the perfect host's In +1.98 e and 11.6 Å³; the perfect host's O -1.33 e and 13.1 Å³; the perfect host's Zn +1.35 e and 9.8 Å³", "elastic_dipole_eV": {"HSE06": [3.2, -2.7, 10.5, -2.6, 1.3, -0.2], "DD-r²SCAN": [3.2, -2.8, 10.9, -3.2, 1.2, -0.3], "r²SCAN": [3.4, -1.9, 11.2, -3.1, 0.9, -0.3]}, "relaxation_volume_Å3": {"HSE06": 5.3, "DD-r²SCAN": 4.6, "r²SCAN": 5.2}, "relaxation_volume_with_the_Fermi_level_at_the_conduction_band_Å3": {"HSE06": 12.7, "DD-r²SCAN": 12.0, "r²SCAN": 11.5}, "slopes_of_the_formation_energy": {"meV_per_%_of_biaxial_strain": {"(0 0 1)": {"HSE06": 130, "DD-r²SCAN": 129, "r²SCAN": 123}}, "meV_per_%_of_strain_under_uniaxial_stress": {"[1 0 0]": {"HSE06": 9, "DD-r²SCAN": 5, "r²SCAN": 7}}}}, {"charge": 1, "net_spin_μB": 1, "structure_in_HSE06": {"point_group_within_0.04_Å": "1", "in_words": "One Si has 3 O at 1.63 to 1.68 Å and 1 N at 1.76 Å, and lies 0.27 Å from a site of Ga, which in the perfect crystal has 5 neighbours at a mean 1.95 Å. One N has 1 Si at 1.76 Å, 1 Ga at 1.99 Å and 1 Zn at 2.04 Å, and lies 0.25 Å from a site of O, which in the perfect crystal has 4 neighbours at a mean 2.04 Å. The host's other largest moves are O by 0.31 Å. The largest moments, in μB, are 0.73 on N.", "nearest_atoms_Å": ["N -0.43 0.75 0.17", "Si 0.42 -0.75 -0.17", "O 2.02 -0.74 0.17", "O -0.37 -2.17 0.18", "O 0.36 -0.70 -1.85", "Ga 0.41 2.55 0.07", "Zn -2.45 0.92 0.01"]}, "Bader_charges_and_volumes_in_HSE06": "Si +3.25 e and 3.0 Å³; N -1.43 e and 14.5 Å³", "elastic_dipole_eV": {"HSE06": [-3.2, -6.0, 4.5, 0.4, -0.2, -0.3], "DD-r²SCAN": [-3.3, -6.1, 5.0, 0.4, -0.4, -0.3], "r²SCAN": [-3.2, -5.8, 4.5, 0.3, -0.4, -0.2]}, "relaxation_volume_Å3": {"HSE06": 0.2, "DD-r²SCAN": 0.1, "r²SCAN": -0.2}, "relaxation_volume_with_the_Fermi_level_at_the_conduction_band_Å3": {"HSE06": 3.8, "DD-r²SCAN": 3.8, "r²SCAN": 2.9}, "slopes_of_the_formation_energy": {"meV_per_%_of_biaxial_strain": {"(0 0 1)": {"HSE06": 149, "DD-r²SCAN": 156, "r²SCAN": 146}}, "meV_per_%_of_strain_under_uniaxial_stress": {"[1 0 0]": {"HSE06": 33, "DD-r²SCAN": 32, "r²SCAN": 30}}}}, {"charge": 0, "net_spin_μB": 0, "structure_in_HSE06": {"point_group_within_0.1_Å": "1", "in_words": "One Si has 3 O at 1.65 to 1.69 Å and 1 N at 1.71 Å, and lies 0.28 Å from a site of Ga, which in the perfect crystal has 5 neighbours at a mean 1.95 Å. One N has 1 Si at 1.71 Å, 1 Ga at 1.92 Å and 1 Zn at 1.99 Å, and lies 0.22 Å from a site of O, which in the perfect crystal has 4 neighbours at a mean 2.04 Å. The host's other largest moves are O by 0.40 Å and O by 0.32 Å.", "nearest_atoms_Å": ["N -0.40 0.70 0.26", "Si 0.40 -0.70 -0.26", "O 2.00 -0.76 0.14", "O 0.40 -0.74 -1.95", "O -0.35 -2.17 0.13", "Ga 0.41 2.43 0.01", "Zn -2.35 0.87 -0.07", "O 0.49 -0.81 2.58"]}, "Bader_charges_and_volumes_in_HSE06": "Si +3.24 e and 3.1 Å³; N -1.94 e and 15.1 Å³", "elastic_dipole_eV": {"HSE06": [-3.5, -6.7, -0.4, -0.4, 1.2, 0.0], "DD-r²SCAN": [-3.6, -7.0, -0.6, -0.3, 1.2, 0.0], "r²SCAN": [-3.6, -6.7, -1.0, -0.3, 1.2, 0.0]}, "relaxation_volume_Å3": {"HSE06": -2.5, "DD-r²SCAN": -2.5, "r²SCAN": -2.9}, "slopes_of_the_formation_energy": {"meV_per_%_of_biaxial_strain": {"(0 0 1)": {"HSE06": 95, "DD-r²SCAN": 98, "r²SCAN": 89}}, "meV_per_%_of_strain_under_uniaxial_stress": {"[1 0 0]": {"HSE06": 14, "DD-r²SCAN": 11, "r²SCAN": 10}}}}], "levels": [{"transition": "(+2/+1)", "notes": ["In r²SCAN it lies outside the gap."], "above_the_valence_band_eV": {"HSE06": 0.72, "DD-r²SCAN": 0.9, "r²SCAN": -0.53}, "growth_of_its_distance_from_the_valence_band_meV_per_GPa": {"HSE06": -32, "DD-r²SCAN": -28, "r²SCAN": -34}, "growth_of_its_distance_from_the_conduction_band_meV_per_GPa": {"HSE06": 55, "DD-r²SCAN": 51, "r²SCAN": 54}}, {"transition": "(+1/0)", "above_the_valence_band_eV": {"HSE06": 1.54, "DD-r²SCAN": 2.16, "r²SCAN": 0.68}, "growth_of_its_distance_from_the_valence_band_meV_per_GPa": {"HSE06": -16, "DD-r²SCAN": -16, "r²SCAN": -17}, "growth_of_its_distance_from_the_conduction_band_meV_per_GPa": {"HSE06": 39, "DD-r²SCAN": 39, "r²SCAN": 37}}], "agreement_of_the_methods": "Each of the defect's volumes and slopes has 3 methods. Of the 14 that aren't close to zero, they agree on every sign, and their range is a median 9% of the largest size. They agree on the order of the charges' volumes.", "series_in_HSE06": {"hydrostatic_pressure": {"volume_change_%": [-1.5, 0.0, 1.5], "pressure_GPa": [2.68, 0.0, -2.45], "band_gap_eV": [3.092, 3.032, 2.974], "charge_+2": {"change_in_formation_energy_meV": [82, 0, -86], "the_same_at_the_conduction_band_meV": [201, 0, -203], "mean_distance_from_Si_to_its_3_nearest_O_Å": [1.683, 1.688, 1.693], "mean_distance_from_N_to_its_1_nearest_O_Å": [1.539, 1.539, 1.538]}, "charge_+1": {"change_in_formation_energy_meV": [-3, 0, -8], "the_same_at_the_conduction_band_meV": [56, 0, -67], "mean_distance_from_Si_to_its_3_nearest_O_Å": [1.665, 1.66, 1.659], "mean_distance_from_N_to_its_1_nearest_Si_Å": [1.756, 1.762, 1.77]}, "charge_0": {"change_in_formation_energy_meV": [-43, 0, 37], "mean_distance_from_Si_to_its_3_nearest_O_Å": [1.673, 1.677, 1.68], "mean_distance_from_N_to_its_1_nearest_Si_Å": [1.697, 1.705, 1.712]}, "(+2/+1)_above_the_valence_band_eV": [0.633, 0.719, 0.797], "(+1/0)_above_the_valence_band_eV": [1.497, 1.537, 1.582]}, "biaxial_strain_on_(0 0 1)": {"strain_%": [-2.0, -1.0, 0.0, 1.0, 2.0], "stress_GPa": [-5.47, -2.64, 0.0, 2.47, 4.77], "volume_change_per_unit_strain": 0.71, "band_gap_eV": [3.303, 3.166, 3.032, 2.904, 2.783], "rise_of_the_valence_top_beyond_its_mean_slope_meV": [0, 0, 0, -1, -5], "charge_+2": {"change_in_formation_energy_meV": [-260, -128, 0, 119, 224], "the_same_at_the_conduction_band_meV": [281, 139, 0, -138, -275], "mean_distance_from_Si_to_its_3_nearest_O_Å": [1.681, 1.685, 1.688, 1.69, 1.692], "mean_distance_from_N_to_its_1_nearest_O_Å": [1.534, 1.536, 1.539, 1.541, 1.542]}, "charge_+1": {"change_in_formation_energy_meV": [-304, -152, 0, 142, 249], "the_same_at_the_conduction_band_meV": [-34, -18, 0, 14, 0], "mean_distance_from_Si_to_its_3_nearest_O_Å": [1.647, 1.653, 1.66, 1.672, 1.701], "mean_distance_from_N_to_its_1_nearest_Si_Å": [1.748, 1.755, 1.762, 1.77, 1.784]}, "charge_0": {"change_in_formation_energy_meV": [-208, -101, 0, 85, 135], "mean_distance_from_Si_to_its_3_nearest_O_Å": [1.671, 1.674, 1.677, 1.678, 1.678], "mean_distance_from_N_to_its_1_nearest_Si_Å": [1.693, 1.699, 1.705, 1.71, 1.714]}, "(+2/+1)_above_the_valence_band_eV": [0.675, 0.695, 0.719, 0.742, 0.744], "(+1/0)_above_the_valence_band_eV": [1.634, 1.588, 1.537, 1.479, 1.422]}, "uniaxial_stress_along_[1 0 0]": {"strain_%": [-1.0, 0.0, 1.0], "stress_GPa": [-1.73, 0.0, 1.7], "volume_change_per_unit_strain": 0.24, "band_gap_eV": [3.063, 3.032, 3.002], "charge_+2": {"change_in_formation_energy_meV": [-8, 0, 5], "the_same_at_the_conduction_band_meV": [53, 0, -56], "mean_distance_from_Si_to_its_3_nearest_O_Å": [1.687, 1.688, 1.688], "mean_distance_from_N_to_its_1_nearest_O_Å": [1.538, 1.539, 1.539]}, "charge_+1": {"change_in_formation_energy_meV": [-33, 0, 32], "the_same_at_the_conduction_band_meV": [-3, 0, 2], "mean_distance_from_Si_to_its_3_nearest_O_Å": [1.657, 1.66, 1.662], "mean_distance_from_N_to_its_1_nearest_Si_Å": [1.761, 1.762, 1.764]}, "charge_0": {"change_in_formation_energy_meV": [-14, 0, 12], "mean_distance_from_Si_to_its_3_nearest_O_Å": [1.676, 1.677, 1.677], "mean_distance_from_N_to_its_1_nearest_Si_Å": [1.703, 1.705, 1.706]}, "(+2/+1)_above_the_valence_band_eV": [0.693, 0.719, 0.746], "(+1/0)_above_the_valence_band_eV": [1.556, 1.537, 1.517]}}, "run_times": ["HSE06 relaxation and search for lower states of the perfect supercell, in the DFT code (168 atoms): 39 s on one H100.", "HSE06 relaxation and search for lower states, in the DFT code, 3 runs (168 atoms): 34 to 45 s each on one H200.", "HSE06 relaxations and searches for lower states under strain of the perfect supercell, in the DFT code, 3 runs (168 atoms): 62 to 110 s each on one H200.", "HSE06 relaxations and searches for lower states under strain, in the DFT code, 3 runs (168 atoms): 201 to 243 s each on one H200.", "DD-r²SCAN relaxation and search for lower states of the perfect supercell, in the DFT code (168 atoms): 48 s on one H200.", "DD-r²SCAN relaxation and search for lower states, in the DFT code, 3 runs (168 atoms): 47 to 54 s each on one H200.", "r²SCAN relaxation and search for lower states of the perfect supercell, in the DFT code (168 atoms): 88 s on 16 vCPUs (AMD EPYC).", "r²SCAN relaxation and search for lower states, in the DFT code, 3 runs (168 atoms): 140 to 220 s each on 16 vCPUs (AMD EPYC)."]}